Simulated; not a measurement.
{"formula": "SnP7", "space_group": "P2_1/c", "property": "orbital make-up of the electronic states", "method": {"name": "r²SCAN, with Löwdin's projections of the states", "program": "our DFT code", "known_error": "In our tests on 61 crystals, our DFT code and VASP agreed within 0.05 eV on a centre and 1 point on a share nine times in ten, but another choice of orbitals often changes a share by 10 to 60% of itself, and typically moves a centre by 0.1 eV, or by 0.3 for an early metal's d and 0.7 for a metal's p."}, "notes": ["Our DFT code projects the states on free atoms' orbitals, made orthogonal by Löwdin's method, and our own script averages over energy, so counts and shares are approximate.", "A shell's centre is the mean energy of the middle 80% of its filled states, over all its element's atoms, and its marks are the means around their 10% and 90% points. Its count includes its share of the bonds, so a formally empty shell has one too.", "Energies are from the valence-band top, and states are counted down to −17 eV. A shell may have gaps between its marks, so its centre is a mean and needn't be a level. Weight in a distant band can pull a mark far out, and the centre too.", "The shares of the highest filled and the lowest empty state are means over any states that are degenerate with them. Those within 0.3 eV can differ, since a flatter band nearby can outweigh that state.", "The rest of the states lies in shells that aren't named, such as most elements' outer s, or in no orbital, as between the atoms.", "These states are calculated without spin–orbit coupling, which would split Sn 5p."], "values": {"filled_shells": {"Sn 5s": {"electrons_per_atom": 1.8, "centre_eV": -6.12, "lower_mark_eV": -9.7, "upper_mark_eV": -1.5}, "Sn 5p": {"electrons_per_atom": 1.9, "centre_eV": -3.4, "lower_mark_eV": -9.9, "upper_mark_eV": -1.2}, "P 3p": {"electrons_per_atom": 3.3, "centre_eV": -4.59, "lower_mark_eV": -10.6, "upper_mark_eV": -1.5}}, "shares_within_0.3_eV_of_the_valence_band_top_percent": {"P 3p": 62, "Sn 5p": 14, "Sn 5s": 11, "the rest": 14}, "shares_within_0.3_eV_of_the_conduction_band_bottom_percent": {"P 3p": 58, "Sn 5p": 18, "Sn 5s": 1, "the rest": 24}, "shares_of_the_highest_filled_state_percent": {"P 3p": 60, "Sn 5p": 15, "Sn 5s": 10, "the rest": 14}, "shares_of_the_lowest_empty_state_percent": {"P 3p": 58, "Sn 5p": 20, "the rest": 22}}, "structure": {"cell": {"a": 9.748, "b": 6.763, "c": 12.734, "beta": 122.23}, "sites": [["Sn", "4e", 0.1815, 0.031, 0.4214], ["P", "4e", 0.0414, 0.0901, 0.8202], ["P", "4e", 0.0532, 0.0876, 0.0866], ["P", "4e", 0.2673, 0.5813, 0.4038], ["P", "4e", 0.2932, 0.5581, 0.6882], ["P", "4e", 0.3619, 0.0701, 0.801], ["P", "4e", 0.3988, 0.0803, 0.0878], ["P", "4e", 0.4052, 0.1147, 0.3617]], "relaxed_in": "r²SCAN", "starting_structure": "a guess, made by putting other elements into another crystal's structure, and relaxing or resizing it with learned potentials"}, "ground_state": {"method": "r²SCAN", "program": "our DFT code", "energy_above_hull_meV_per_atom": 27, "magnetic_order": "none"}, "notes_on_the_results": {"notes": ["The remaining notes are on the crystal's structure and ground state.", "At its size, the gap in r²SCAN is typically 20 to 40% too narrow, by our tests, and can be under half the real one."]}, "run_times": {"this_property": ["Our DFT code, r²SCAN single point with density of states (32 atoms, 45 k-points, 288-point k-mesh for the density of states): 86 s on 16 vCPUs (AMD EPYC)."]}}